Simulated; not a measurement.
{"formula": "TiPtAu", "space_group": "P4/nmm", "property": "Bader charges", "method": {"name": "r²SCAN, with Bader's analysis of the density", "program": "our DFT code", "known_error": "In our tests on over 100 crystals, our DFT code's and VASP's mean charges of an element differed by 0.01 e in the median, and by about 0.3 e at most, in perchlorates, where our DFT code's match a calculation with all the electrons."}, "notes": ["A Bader charge is not an oxidation state: in a salt it's usually smaller, and in an alloy it also counts how the atoms share the space.", "Our own script averages the atoms' charges, and gives any maximum of the density on a bond between two like atoms of a non-metal or metalloid to those atoms.", "Electrons between the atoms, as in an electride, count as an atom's unless the density has a maximum there.", "The values leave out spin–orbit coupling."], "values": {"mean_charges_e": {"Ti": 1.65, "Pt": -0.97, "Au": -0.68}, "mean_basin_volumes_Å3": {"Ti": 9.3, "Pt": 19.4, "Au": 19.9}}, "structure": {"origin_choice": 2, "cell": {"a": 3.372, "c": 8.541}, "sites": [["Ti", "2c", 0.25, 0.25, 0.2322], ["Pt", "2c", 0.25, 0.25, 0.9089], ["Au", "2c", 0.25, 0.25, 0.5883]], "relaxed_in": "r²SCAN", "starting_structure": "a guess, made by putting other elements into another crystal's structure, and relaxing or resizing it with learned potentials"}, "ground_state": {"method": "r²SCAN", "program": "our DFT code", "energy_above_hull_meV_per_atom": 0, "magnetic_order": "none"}, "run_times": {"this_property": ["Our DFT code, r²SCAN single point with Bader charges (6 atoms, 968 k-points): 17 s on 4 vCPUs (AMD EPYC)."]}}